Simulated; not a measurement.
{"formula": "Ba8PtSi2O14", "space_group": "C2/m", "property": "phonon spectrum", "method": {"name": "harmonic phonons by finite displacements in r²SCAN", "program": "Our DFT code for the forces and phonopy 4.13 for the interpolation, with our own scripts for the force constants and sums", "known_error": "In our tests of r²SCAN, 11 of 136 crystals with a measured structure had an imaginary mode, and in 7 crystals whose lowest mode was at 20i to 73i cm⁻¹, VASP's lay within 9 cm⁻¹ of it."}, "notes": ["The LO–TO splitting is from Born charges and ε∞ found by perturbation theory in our DFT code with r²SCAN.", "The optical frequencies at Γ are without the shift of the longitudinal modes.", "The zone's boundary is listed only where a wave doubles the cell.", "A negative frequency is an imaginary one.", "Wavevectors q are in the reciprocal axes of the conventional cell.", "The values leave out spin–orbit coupling.", "The remaining notes are on the crystal's structure and ground state.", "In our tests on compounds of Rh, Ir, Pd, Pt or Au with oxygen or a halogen, the gap in r²SCAN was typically 30 to 50% narrower than HSE06's, which may itself be too wide."], "caution": "Some of these results are doubtful; see the notes after them.", "structure": {"cell": {"a": 20.067, "b": 5.995, "c": 7.517, "beta": 111.21}, "sites": [["Ba", "4i", 0.0942, 0, 0.4643], ["Ba", "4i", 0.1685, 0, 0.991], ["Ba", "4i", 0.3166, 0, 0.7008], ["Ba", "4i", 0.4775, 0, 0.1988], ["Pt", "2a", 0, 0, 0], ["Si", "4i", 0.3301, 0, 0.2913], ["O", "4i", 0.036, 0, 0.7694], ["O", "4i", 0.3296, 0, 0.0738], ["O", "4i", 0.4108, 0, 0.4535], ["O", "8j", 0.0782, 0.2284, 0.1362], ["O", "8j", 0.2114, 0.2764, 0.6779]], "relaxed_in": "r²SCAN", "starting_structure": "a guess, made by putting other elements into another crystal's structure, and relaxing or resizing it with learned potentials"}, "values": {"has_imaginary_modes": null, "highest_frequency_cm-1": 958, "optical_frequencies_at_gamma_cm-1": [42, 45, 65, 67, 70, 72, 72, 84, 86, 89, 91, 93, 98, 99, 100, 103, 108, 113, 114, 122, 123, 128, 132, 135, 138, 139, 146, 149, 154, 158, 158, 158, 162, 194, 199, 212, 212, 213, 259, 262, 276, 289, 315, 333, 339, 341, 351, 362, 367, 375, 393, 394, 423, 457, 486, 487, 488, 490, 491, 503, 506, 542, 543, 585, 828, 830, 878, 885, 891, 903, 921, 923], "highest_longitudinal_frequency_at_gamma_cm-1": 954, "frequencies_at_zone_boundary_cm-1": {"q = (1, 0, 1/2)": [-11, 43, 46, 58, 58, 58, 69, 70, 71, 80, 82, 83, 86, 96, 100, 102, 104, 105, 111, 111, 112, 121, 122, 124, 124, 126, 129, 133, 143, 144, 144, 150, 158, 166, 176, 176, 192, 200, 207, 220, 253, 259, 261, 276, 289, 316, 337, 340, 340, 348, 356, 367, 378, 400, 418, 450, 459, 487, 487, 491, 492, 495, 500, 502, 543, 544, 584, 828, 834, 878, 885, 893, 894, 929, 958], "q = (0, 0, 1/2)": [22, 26, 50, 50, 58, 61, 68, 74, 82, 82, 83, 84, 88, 94, 97, 100, 104, 104, 107, 110, 117, 118, 119, 121, 122, 130, 134, 136, 140, 140, 146, 153, 154, 163, 173, 186, 192, 200, 206, 227, 233, 260, 260, 276, 289, 316, 339, 340, 344, 349, 352, 368, 375, 414, 418, 443, 460, 484, 487, 488, 492, 495, 501, 514, 543, 544, 583, 828, 833, 878, 885, 885, 910, 933, 946], "q = (1, 0, 0)": [35, 36, 36, 51, 54, 60, 71, 71, 75, 79, 83, 84, 84, 88, 88, 90, 101, 102, 106, 109, 112, 115, 116, 118, 122, 131, 131, 136, 138, 140, 146, 155, 159, 160, 164, 176, 194, 212, 215, 218, 254, 262, 267, 276, 289, 316, 334, 338, 339, 352, 363, 365, 377, 395, 403, 444, 458, 484, 486, 491, 495, 497, 505, 507, 543, 572, 587, 829, 829, 878, 885, 900, 920, 921, 932], "q = (1/2, 1/2, 1/2)": [48, 56, 67, 67, 68, 68, 76, 76, 80, 81, 85, 88, 91, 98, 98, 101, 104, 106, 110, 110, 124, 126, 134, 137, 139, 140, 140, 144, 149, 151, 152, 158, 161, 163, 172, 177, 194, 196, 212, 218, 218, 256, 266, 314, 315, 321, 322, 328, 351, 354, 360, 364, 365, 395, 408, 430, 452, 483, 486, 486, 491, 497, 508, 508, 544, 562, 573, 829, 829, 881, 890, 900, 905, 933, 934], "q = (1/2, 1/2, 0)": [51, 54, 58, 63, 63, 70, 71, 77, 78, 82, 86, 86, 91, 95, 99, 100, 105, 107, 110, 111, 116, 122, 129, 130, 132, 139, 140, 144, 149, 150, 150, 155, 160, 162, 177, 182, 200, 202, 209, 212, 216, 254, 267, 301, 311, 328, 329, 330, 346, 357, 360, 361, 370, 382, 407, 420, 455, 483, 486, 490, 494, 495, 510, 514, 547, 564, 575, 827, 828, 881, 895, 906, 909, 922, 923]}, "dispersion_cm-1": {"(ζ, 0, 0)": {"ζ = 0": [0, 0, 0, 42, 45, 65, 67, 70, 72, 74, 84, 86, 89, 91, 93, 98, 99, 100, 103, 108, 113, 114, 122, 123, 128, 133, 135, 138, 139, 147, 150, 155, 158, 158, 162, 173, 194, 212, 212, 213, 259, 263, 267, 276, 289, 315, 333, 339, 341, 351, 363, 367, 375, 394, 395, 443, 457, 486, 488, 490, 491, 498, 506, 508, 543, 576, 585, 829, 830, 878, 885, 903, 920, 923, 927], "ζ = 1/2*": [22, 23, 37, 46, 52, 60, 64, 71, 73, 75, 83, 85, 87, 89, 91, 93, 99, 101, 106, 110, 113, 114, 120, 121, 130, 131, 134, 135, 141, 141, 146, 156, 158, 160, 162, 175, 194, 212, 214, 215, 257, 262, 267, 276, 289, 315, 333, 339, 340, 351, 363, 366, 376, 395, 398, 444, 458, 485, 486, 491, 494, 498, 505, 508, 543, 574, 586, 829, 830, 878, 885, 901, 920, 922, 930], "ζ = 1": [35, 36, 36, 51, 54, 60, 71, 71, 75, 79, 83, 84, 84, 88, 88, 90, 101, 102, 106, 109, 112, 115, 116, 118, 122, 131, 131, 136, 138, 140, 146, 155, 159, 160, 164, 176, 194, 212, 215, 218, 254, 262, 267, 276, 289, 316, 334, 338, 339, 352, 363, 365, 377, 395, 403, 444, 458, 484, 486, 491, 495, 497, 505, 507, 543, 572, 587, 829, 829, 878, 885, 900, 920, 921, 932]}, "(0, ζ, 0)": {"ζ = 0": [0, 0, 0, 42, 45, 65, 67, 70, 72, 73, 83, 86, 89, 91, 93, 99, 100, 103, 108, 113, 114, 114, 122, 123, 128, 132, 138, 139, 142, 149, 154, 158, 158, 158, 162, 194, 199, 210, 212, 213, 213, 259, 263, 276, 301, 316, 333, 339, 341, 351, 362, 367, 375, 393, 394, 423, 457, 487, 487, 488, 491, 503, 506, 542, 542, 543, 585, 829, 830, 885, 891, 903, 915, 921, 923], "ζ = 1/2*": [51, 54, 57, 61, 64, 70, 73, 75, 80, 80, 87, 87, 91, 92, 98, 102, 102, 108, 112, 116, 117, 123, 123, 132, 136, 137, 140, 143, 144, 147, 155, 155, 162, 162, 172, 188, 198, 202, 209, 213, 216, 254, 267, 301, 311, 327, 329, 331, 346, 357, 360, 361, 370, 382, 407, 420, 455, 483, 488, 488, 494, 495, 508, 515, 547, 564, 575, 827, 828, 881, 895, 905, 910, 922, 923], "ζ = 1": [35, 36, 36, 51, 54, 60, 71, 71, 75, 79, 83, 84, 84, 88, 88, 90, 101, 102, 106, 109, 112, 115, 116, 118, 122, 131, 131, 136, 138, 140, 146, 155, 159, 160, 164, 176, 194, 212, 215, 218, 254, 262, 267, 276, 289, 316, 334, 338, 339, 352, 363, 365, 377, 395, 403, 444, 458, 484, 486, 491, 495, 497, 505, 507, 543, 572, 587, 829, 829, 878, 885, 900, 920, 921, 932]}, "(0, 0, ζ)": {"ζ = 0": [0, 0, 0, 42, 45, 65, 67, 70, 72, 74, 84, 86, 89, 91, 94, 98, 99, 101, 103, 108, 114, 121, 122, 123, 128, 133, 135, 138, 139, 147, 149, 154, 158, 158, 162, 192, 194, 202, 212, 213, 240, 259, 263, 276, 289, 315, 336, 339, 341, 351, 366, 372, 375, 394, 417, 434, 457, 486, 488, 490, 491, 503, 506, 515, 543, 548, 585, 829, 830, 878, 885, 894, 903, 923, 951], "ζ = 1/4*": [20, 31, 32, 46, 52, 62, 68, 69, 77, 79, 81, 86, 88, 94, 96, 97, 99, 100, 109, 111, 115, 117, 121, 125, 127, 131, 131, 138, 139, 145, 147, 151, 156, 167, 167, 186, 193, 198, 209, 219, 240, 260, 261, 276, 289, 316, 335, 339, 346, 350, 360, 366, 376, 406, 418, 432, 461, 486, 487, 490, 492, 500, 502, 515, 543, 546, 584, 828, 832, 878, 885, 888, 911, 925, 950], "ζ = 1/2": [22, 26, 50, 50, 58, 61, 68, 74, 82, 82, 83, 84, 88, 94, 97, 100, 104, 104, 107, 110, 117, 118, 119, 121, 122, 130, 134, 136, 140, 140, 146, 153, 154, 163, 173, 186, 192, 200, 206, 227, 233, 260, 260, 276, 289, 316, 339, 340, 344, 349, 352, 368, 375, 414, 418, 443, 460, 484, 487, 488, 492, 495, 501, 514, 543, 544, 583, 828, 833, 878, 885, 885, 910, 933, 946]}}, "density_of_states": {"bin_width_cm-1": 50, "percent_of_modes": [3, 18, 19, 9, 5, 4, 6, 6, 3, 7, 5, 3, 0, 0, 0, 0, 3, 4, 4, 0], "percent_imaginary": "<0.1"}, "mean_frequency_cm-1": null, "zero_point_energy_meV_per_atom": null, "vibrational_entropy_J_per_K_mol_atoms": null, "isochoric_heat_capacity_J_per_K_mol_atoms": null}, "ground_state": {"method": "r²SCAN", "program": "our DFT code", "energy_above_hull_meV_per_atom": 0, "magnetic_order": "none"}, "notes_on_the_results": {"notes": ["The force constants are from frozen waves at 6 distinct wavevectors, on a superlattice that is at least 11 Å across. One more wave was calculated, where the interpolation was imaginary.", "It isn't settled whether any mode is imaginary. The lowest calculated mode is 11i cm⁻¹ at q = (1, 0, 1/2). That mode's stiffness is within the calculation's noise of zero. It has 67% of its kinetic energy on O and 28% on Ba. O moves furthest.", "The sums over the modes don't count as values, since they need every mode to be real, which is in doubt. With every imaginary mode taken as a real one of the same size, the sums over the zone give a mean frequency of 304 cm⁻¹, a zero-point energy of 56.5 meV per atom, and at 298 K an entropy of 26.9 and a heat capacity of 20.1 J/(K·mol of atoms). The lowest gap in the spectrum runs from 267 to 275 cm⁻¹.", "The dispersion's lines are in the reciprocal axes of the conventional cell, and run from Γ up to the wave that doubles the primitive cell. A point with * is interpolated, which is least sure for the lowest branches, and can make a real mode imaginary. At ζ = 0 the longitudinal modes have their shift for that direction. Here the interpolation may well make the lowest modes too soft.", "The remaining notes are on the crystal's structure and ground state.", "The crystal's relaxation began in space group C2 with 25 atoms in the primitive cell, and ended within 0.03 Å of the higher symmetry of space group C2/m."]}, "run_times": {"this_property": ["Our DFT code, r²SCAN single point (25 atoms, 48 k-points): 28 s on 4 vCPUs (AMD EPYC).", "Our DFT code, r²SCAN single point, 222 runs: from 10 s (25 atoms, 64 k-points) to 3.9 min (200 atoms, 8 k-points) on 16 vCPUs, summing to 2.4 h.", "Our DFT code, r²SCAN DFPT permittivity and Born charges with their ground state (25 atoms, 48 k-points, further k-points of its own for the field's response): 29 s on 16 vCPUs (AMD EPYC).", "phonopy, phonon spectrum and thermal properties from given force constants (25 atoms): 11 s on 4 vCPUs (AMD EPYC).", "phonopy, phonon density of states from given force constants (25 atoms): 4 s on 4 vCPUs (AMD EPYC).", "phonopy, phonon dispersion from given force constants (25 atoms): 2 s on 4 vCPUs (AMD EPYC).", "Together these used 38 vCPU-hours."]}}